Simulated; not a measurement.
{"series": "Ordered monolayers: R–SH → RS* + H*; bare anatase TiO₂(101); 5.17 molecules per nm²", "what_changes": "the tail", "about": "These values are gathered from the members' own records, and the series may have further members that aren't given here. A pair of members is compared in the methods that have both. The methods disagree on it if two put it in opposite orders, each by more than any stated margin, and it's otherwise too close to tell if one is within that margin. Signs are counted likewise. A percentage is null where the mean size is within the margin. Agreement between methods doesn't show that they're right.", "quantities": [{"quantity": "the energy of the equation, per molecule, in eV", "methods_and_checks": ["Plane-wave PAW DFT in VASP 6.6.1, at 0 K with no vibrations. rev-vdW-DF2 relaxed the structures, and r²SCAN+rVV10, optB88-vdW and BEEF-vdW are single points on those. These calculations missed our marks against measured monolayers, as their changes of work function are off by 69 to 87%, mostly too negative, and their energies are unchecked. A second, harder search of 55 random layers found a packing over 0.1 eV lower for 3 of them, by up to 0.3 eV (16%). It moved their changes of work function, which depend strongly on the packing, by about 0.14 eV (12%) on average, and by up to 1.6 eV."], "members": [{"member": "R = ethyl", "note": "Protons moved as it relaxed. In each cell the molecules have given 1 to the face, where by the equation they give 2. The values are of the relaxed structure.", "rev-vdW-DF2": -0.85, "r²SCAN+rVV10": -0.97, "optB88-vdW": -0.99, "BEEF-vdW": -0.49}, {"member": "R = butyl", "note": "Protons moved as it relaxed. In each cell the molecules have given 1 to the face, where by the equation they give 2. The values are of the relaxed structure.", "rev-vdW-DF2": -1.01, "r²SCAN+rVV10": -1.13, "optB88-vdW": -1.21, "BEEF-vdW": -0.59}, {"member": "R = phenyl", "note": "Not every molecule has a bond to the face, going by distances. Protons moved as it relaxed. In each cell the molecules have given 1 to the face, where by the equation they give 2. The values are of the relaxed structure.", "rev-vdW-DF2": -0.74, "r²SCAN+rVV10": -0.88, "optB88-vdW": -0.96, "BEEF-vdW": -0.27}, {"member": "R = benzyl", "note": "Protons moved as it relaxed. In each cell the molecules have given 1 to the face, where by the equation they give 2. The values are of the relaxed structure.", "rev-vdW-DF2": -0.93, "r²SCAN+rVV10": -1.1, "optB88-vdW": -1.17, "BEEF-vdW": -0.37}, {"member": "R = octyl", "note": "Protons moved as it relaxed. In each cell the molecules have given 1 to the face, where by the equation they give 2. The values are of the relaxed structure.", "rev-vdW-DF2": -1.33, "r²SCAN+rVV10": -1.46, "optB88-vdW": -1.68, "BEEF-vdW": -0.75}, {"member": "R = 11-aminoundecyl", "note": "Protons moved as it relaxed. In each cell the molecules have given 1 to the face, where by the equation they give 2. The values are of the relaxed structure.", "rev-vdW-DF2": -1.72, "r²SCAN+rVV10": -1.85, "optB88-vdW": -2.2, "BEEF-vdW": -1.02}, {"member": "R = 11-hydroxyundecyl", "note": "Protons moved as it relaxed. In each cell the molecules have given 1 to the face, where by the equation they give 2. The values are of the relaxed structure.", "rev-vdW-DF2": -1.72, "r²SCAN+rVV10": -1.87, "optB88-vdW": -2.2, "BEEF-vdW": -1.0}, {"member": "R = undec-10-enyl", "note": "Protons moved as it relaxed. In each cell the molecules have given none to the face, where by the equation they give 2. The values are of the relaxed structure.", "rev-vdW-DF2": -1.57, "r²SCAN+rVV10": -1.7, "optB88-vdW": -2.03, "BEEF-vdW": -0.94}, {"member": "R = undecyl", "note": "Protons moved as it relaxed. In each cell the molecules have given 1 to the face, where by the equation they give 2. The values are of the relaxed structure.", "rev-vdW-DF2": -1.59, "r²SCAN+rVV10": -1.73, "optB88-vdW": -2.05, "BEEF-vdW": -0.9}, {"member": "R = biphenyl-4-yl", "note": "Protons moved as it relaxed. In each cell the molecules have given 1 to the face, where by the equation they give 2. The values are of the relaxed structure.", "rev-vdW-DF2": -0.85, "r²SCAN+rVV10": -1.03, "optB88-vdW": -1.2, "BEEF-vdW": -0.09}, {"member": "R = dodecyl", "note": "Protons moved as it relaxed. In each cell the molecules have given 1 to the face, where by the equation they give 2. The values are of the relaxed structure.", "rev-vdW-DF2": -1.66, "r²SCAN+rVV10": -1.8, "optB88-vdW": -2.16, "BEEF-vdW": -0.95}, {"member": "R = octadecyl", "note": "Not every molecule has a bond to the face, going by distances. Protons moved as it relaxed. In each cell the molecules have given none to the face, where by the equation they give 2. The values are of the relaxed structure.", "rev-vdW-DF2": -2.15, "r²SCAN+rVV10": -2.22, "optB88-vdW": -2.86, "BEEF-vdW": -1.6}], "agreement": {"margin": 0.1, "all methods": {"on_each_member's_sign": {"agree": 11, "disagree": 0, "too_close_to_tell": 1}, "on_each_pair's_order": {"agree": 48, "disagree": 3, "too_close_to_tell": 15}}, "r²SCAN+rVV10 against rev-vdW-DF2": {"on_each_member's_sign": {"agree": 12, "disagree": 0}, "on_each_pair's_order": {"agree": 54, "disagree": 0, "too_close_to_tell": 12}, "mean_difference": -0.135, "mean_absolute_difference_as_percent_of_the_mean_size": 10.0, "mean_absolute_difference_in_changes_between_members_as_percent_of_their_mean_size": 5.6}, "optB88-vdW against rev-vdW-DF2": {"on_each_member's_sign": {"agree": 12, "disagree": 0}, "on_each_pair's_order": {"agree": 54, "disagree": 0, "too_close_to_tell": 12}, "mean_difference": -0.383, "mean_absolute_difference_as_percent_of_the_mean_size": 28.5, "mean_absolute_difference_in_changes_between_members_as_percent_of_their_mean_size": 35.5}, "BEEF-vdW against rev-vdW-DF2": {"on_each_member's_sign": {"agree": 11, "disagree": 0, "too_close_to_tell": 1}, "on_each_pair's_order": {"agree": 50, "disagree": 1, "too_close_to_tell": 15}, "mean_difference": 0.596, "mean_absolute_difference_as_percent_of_the_mean_size": 44.4, "mean_absolute_difference_in_changes_between_members_as_percent_of_their_mean_size": 28.4}}}, {"quantity": "the change of work function, in eV", "methods_and_checks": ["Plane-wave PAW DFT in VASP 6.6.1, at 0 K with no vibrations. rev-vdW-DF2 relaxed the structures, and r²SCAN+rVV10, optB88-vdW and BEEF-vdW are single points on those. These calculations missed our marks against measured monolayers, as their changes of work function are off by 69 to 87%, mostly too negative, and their energies are unchecked. A second, harder search of 55 random layers found a packing over 0.1 eV lower for 3 of them, by up to 0.3 eV (16%). It moved their changes of work function, which depend strongly on the packing, by about 0.14 eV (12%) on average, and by up to 1.6 eV."], "members": [{"member": "R = ethyl", "note": "Protons moved as it relaxed. In each cell the molecules have given 1 to the face, where by the equation they give 2. The values are of the relaxed structure.", "rev-vdW-DF2": -1.38, "r²SCAN+rVV10": -1.35, "optB88-vdW": -1.38, "BEEF-vdW": -1.32}, {"member": "R = butyl", "note": "Protons moved as it relaxed. In each cell the molecules have given 1 to the face, where by the equation they give 2. The values are of the relaxed structure.", "rev-vdW-DF2": -1.38, "r²SCAN+rVV10": -1.35, "optB88-vdW": -1.39, "BEEF-vdW": -1.33}, {"member": "R = phenyl", "note": "Not every molecule has a bond to the face, going by distances. Protons moved as it relaxed. In each cell the molecules have given 1 to the face, where by the equation they give 2. The values are of the relaxed structure.", "rev-vdW-DF2": -1.34, "r²SCAN+rVV10": -1.31, "optB88-vdW": -1.35, "BEEF-vdW": -1.29}, {"member": "R = benzyl", "note": "Protons moved as it relaxed. In each cell the molecules have given 1 to the face, where by the equation they give 2. The values are of the relaxed structure.", "rev-vdW-DF2": -1.22, "r²SCAN+rVV10": -1.18, "optB88-vdW": -1.23, "BEEF-vdW": -1.19}, {"member": "R = octyl", "note": "Protons moved as it relaxed. In each cell the molecules have given 1 to the face, where by the equation they give 2. The values are of the relaxed structure.", "rev-vdW-DF2": -1.34, "r²SCAN+rVV10": -1.31, "optB88-vdW": -1.34, "BEEF-vdW": -1.29}, {"member": "R = 11-aminoundecyl", "note": "Protons moved as it relaxed. In each cell the molecules have given 1 to the face, where by the equation they give 2. The values are of the relaxed structure.", "rev-vdW-DF2": -1.21, "r²SCAN+rVV10": -1.19, "optB88-vdW": -1.2, "BEEF-vdW": -1.15}, {"member": "R = 11-hydroxyundecyl", "note": "Protons moved as it relaxed. In each cell the molecules have given 1 to the face, where by the equation they give 2. The values are of the relaxed structure.", "rev-vdW-DF2": -0.45, "r²SCAN+rVV10": -0.43, "optB88-vdW": -0.44, "BEEF-vdW": -0.39}, {"member": "R = undec-10-enyl", "note": "Protons moved as it relaxed. In each cell the molecules have given none to the face, where by the equation they give 2. The values are of the relaxed structure.", "rev-vdW-DF2": -1.85, "r²SCAN+rVV10": -1.89, "optB88-vdW": -1.86, "BEEF-vdW": -1.85}, {"member": "R = undecyl", "note": "Protons moved as it relaxed. In each cell the molecules have given 1 to the face, where by the equation they give 2. The values are of the relaxed structure.", "rev-vdW-DF2": -1.4, "r²SCAN+rVV10": -1.37, "optB88-vdW": -1.4, "BEEF-vdW": -1.36}, {"member": "R = biphenyl-4-yl", "note": "Protons moved as it relaxed. In each cell the molecules have given 1 to the face, where by the equation they give 2. The values are of the relaxed structure.", "rev-vdW-DF2": -1.31, "r²SCAN+rVV10": -1.24, "optB88-vdW": -1.31, "BEEF-vdW": -1.25}, {"member": "R = dodecyl", "note": "Protons moved as it relaxed. In each cell the molecules have given 1 to the face, where by the equation they give 2. The values are of the relaxed structure.", "rev-vdW-DF2": -1.29, "r²SCAN+rVV10": -1.26, "optB88-vdW": -1.3, "BEEF-vdW": -1.25}, {"member": "R = octadecyl", "note": "Not every molecule has a bond to the face, going by distances. Protons moved as it relaxed. In each cell the molecules have given none to the face, where by the equation they give 2. The values are of the relaxed structure.", "rev-vdW-DF2": -1.41, "r²SCAN+rVV10": -1.43, "optB88-vdW": -1.42, "BEEF-vdW": -1.41}], "agreement": {"margin": 0.3, "all methods": {"on_each_member's_sign": {"agree": 12, "disagree": 0}, "on_each_pair's_order": {"agree": 21, "disagree": 0, "too_close_to_tell": 45}}, "r²SCAN+rVV10 against rev-vdW-DF2": {"on_each_member's_sign": {"agree": 12, "disagree": 0}, "on_each_pair's_order": {"agree": 21, "disagree": 0, "too_close_to_tell": 45}, "mean_difference": 0.0225, "mean_absolute_difference_as_percent_of_the_mean_size": 2.5, "mean_absolute_difference_in_changes_between_members_as_percent_of_their_mean_size": null}, "optB88-vdW against rev-vdW-DF2": {"on_each_member's_sign": {"agree": 12, "disagree": 0}, "on_each_pair's_order": {"agree": 21, "disagree": 0, "too_close_to_tell": 45}, "mean_difference": -0.00333, "mean_absolute_difference_as_percent_of_the_mean_size": 0.5, "mean_absolute_difference_in_changes_between_members_as_percent_of_their_mean_size": null}, "BEEF-vdW against rev-vdW-DF2": {"on_each_member's_sign": {"agree": 12, "disagree": 0}, "on_each_pair's_order": {"agree": 21, "disagree": 0, "too_close_to_tell": 45}, "mean_difference": 0.0417, "mean_absolute_difference_as_percent_of_the_mean_size": 3.2, "mean_absolute_difference_in_changes_between_members_as_percent_of_their_mean_size": null}}}]}